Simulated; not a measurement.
{"material": "Fd-3m MgSc₂S₄(110) on F-43m BP(110)", "family": "junctions of semiconductors and insulators", "design": {"substrate": "BP", "film": "MgSc2S4", "fit": 1}, "method": "One abrupt interface between two stoichiometric slabs in vacuum, at 0 K, with the film strained to the substrate. Indices are on the axes of each space group's standard setting. Each crystal was relaxed beforehand in r²SCAN+rVV10 in VASP. The learned potential PET-MAD ranked its faces and endings, and with D3 chose the arrangement, and but for magnetic metals and some other magnets set the film's thinning and inner displacements and each slab's far face, which DFT holds as they are. r²SCAN+rVV10 in our DFT code (PAW, 480 eV, dipole correction) relaxed up to 6 Å on each side of the interface, and the same atoms of each slab alone, for up to three pairs of endings. The values are those of the pair with the highest work of separation less the cost of its two cuts, which is the potential's less what the bare slabs gain in DFT. Band edges are those of the unstrained bulk crystals in HSE06, plus any spin–orbit shift from r²SCAN in VASP, lined up by the atoms' potentials in each slab's middle, and followed to the interface along any field there.", "check_against_measurements": {"summary": "The valence offsets were compared with published measurements on 103 pairs, whatever face was measured, and the conduction offsets on 40, many of them derived from measured gaps. They were 0.91 and 0.93 eV off (root mean square). Half of the valence offsets were within 0.38 eV, but 19 missed by over 1 eV, and the worst by 3.9 eV. Sorted afterwards, those with a face that is said to be made neutral by a partly filled plane, or with a warning of a field, did no better than predicting no change, and those with a gap of over 6 eV were about 1.2 eV off. The work and the dipole are unchecked. About a fifth of the library was added after this comparison: most of its magnets, ordered alloys and semimetals, every crystal of over 24 atoms, and those with Pr, Nd or a noble gas.", "properties": {"valence offset": {"bar": "missed, with a mean error in a change of 0.92 eV, against a bar of 0.35 and 1.76 for predicting no change", "least_change_taken_as_resolved": "0.95 eV"}, "conduction offset": {"bar": "missed, with a mean error in a change of 0.70 eV, against a bar of 0.35 and 1.42 for predicting no change", "least_change_taken_as_resolved": "0.95 eV"}}}, "known_limit": "Our DFT code often warns that a k-mesh, which is shifted off Γ, lacks the crystal's symmetry. For 107 bulk crystals with that warning, the HSE06 gaps were within 0.1 eV of VASP's. Its effect on the slabs is untested.", "warnings": ["Nothing tests how far the two crystals would react in time, or whether this interface could be grown. Other faces, endings or oxygen contents can give very different values."], "caution": "Some of these results are doubtful; see the notes after them.", "substrate": {"formula": "BP", "space_group": "F-43m", "lattice_lengths_A": [4.527, 4.527, 4.527], "face": "(110)", "cells_in_the_ending": 1, "outer_planes_before_relaxing": "BP, BP at 1.6 Å", "on_the_relaxed_bare_face": "each element's outermost atom lies at a depth of 0.0 Å for P and 0.5 Å for B", "hse06_gap_eV": 1.95, "r2scan_rvv10_gap_without_spin_orbit_coupling_eV": 1.38, "spin_orbit_coupling_included": false, "bare_ionisation_energy_eV": 6.09, "bare_electron_affinity_eV": 4.14}, "film": {"formula": "MgSc2S4", "space_group": "Fd-3m", "lattice_lengths_A": [10.634, 10.634, 10.634], "face": "(110)", "cells_in_the_ending": 1, "outer_planes_before_relaxing": "ScS₂, Mg₂Sc₂S₄ at 2.0 Å (the cut goes through a plane of Sc₂S₄, and leaves it partly filled, with ScS₂)", "on_the_relaxed_bare_face": "each element's outermost atom lies at a depth of 0.0 Å for S, 0.4 Å for Sc and 1.7 Å for Mg", "note": "The lattice lengths are the unstrained crystal's, and the bare levels the strained film's.", "hse06_gap_eV": 2.61, "r2scan_rvv10_gap_without_spin_orbit_coupling_eV": 1.96, "spin_orbit_coupling_included": false, "bare_ionisation_energy_eV": 6.86, "bare_electron_affinity_eV": 4.25}, "fit": "1 cell of MgSc₂S₄(110) on 6 of BP(110), with [1-10] along [1-1-1], in 86.9 Å² and 238 atoms; the film is strained by +4.3% and +4.3% in the plane and −3.0% along its normal", "values": {"valence_offset_eV": -0.85, "conduction_offset_eV": -0.2, "work_of_separation_J_per_m2": 0.81, "shortest_distance_across_A": 1.92, "interface_dipole_eV": -0.08, "alignment": "staggered (type II), with the lower conduction edge in MgSc₂S₄ and the higher valence edge in BP"}, "standard_errors": {}, "definitions": {"valence_offset_eV": "The film's valence edge less the substrate's.", "conduction_offset_eV": "The film's conduction edge less the substrate's.", "work_of_separation_J_per_m2": "The energy to part the interface into two relaxed slabs, with the film still strained.", "shortest_distance_across_A": "The shortest distance between an atom of the substrate and one of the film.", "interface_dipole_eV": "How far joining raises the film's levels against the substrate's, from where a common vacuum level puts them."}, "search": ["the learned potential PET-MAD, with D3's dispersion, relaxed 32 placings, and has a work of separation of 0.85 J/m² for this one", "BP ends, before relaxing and in one cell of its face, in BP, BP at 1.6 Å", "MgSc₂S₄ ends, before relaxing and in one cell of its face, in ScS₂, Mg₂Sc₂S₄ at 2.0 Å (the cut goes through a plane of Sc₂S₄, and leaves it partly filled, with ScS₂)"], "other_endings": [], "bonding": "shortest distance across 1.92 Å (S–B, the film's atom first); contacts within 1.17 times their covalent radii and 0.7 Å of both atoms' shortest: S–B 2.3 per nm² at 1.92–1.96 Å, Sc–P 1.2 per nm² at 2.45 Å, Mg–P 1.2 per nm² at 2.66 Å", "structure": {"cell_A": [[6.402, 4.527, 0.0], [-6.402, 9.054, 0.0], [0.0, 0.0, 53.76]], "symbols": "B P B P B P B P B P B P B P B P B P B P B P B P B P B P B P B P B P B P B P B P B P B P B P B P B P B P B P B P B P B P B P B P B P B P B P B P B P B P B P B P B P B P B P B P B P B P B P B P B P B P B P B P B P B P B P B P B P B P B P B P B P B P B P B P B P B P B P B P B P B P B P B P B P B P B P B P B P B P B P B P B P B P B P B P S Sc S Mg Mg Sc Sc S S S S S S Sc Sc S S Mg Mg Sc Sc S S S S S S Sc Sc S S Mg Mg Sc Sc S S S S S S Sc Sc S S Mg Mg Sc Sc S S S S S S Sc Sc S S Mg Mg Sc Sc S S S S S Sc S", "substrate_atoms": 168, "positions_from_the_learned_potential_A": [[-1.6, 6.56, 7.02], [-3.2, 5.61, 6.55], [-3.2, 4.53, 8.27], [-1.6, 7.95, 8.29], [-1.6, 6.79, 9.9], [-3.2, 5.66, 9.89], [-3.2, 4.53, 11.5], [-1.6, 7.92, 11.5], [-1.6, 6.79, 13.1], [-3.2, 5.66, 13.1], [-3.2, 4.53, 14.7], [-1.6, 7.92, 14.7], [-1.6, 6.79, 16.3], [-3.2, 5.66, 16.3], [-3.2, 4.53, 17.9], [-1.6, 7.92, 17.9], [-1.6, 6.79, 19.5], [-3.2, 5.66, 19.5], [-3.2, 4.53, 21.1], [-1.6, 7.92, 21.1], [-1.6, 6.79, 22.67], [-3.2, 5.66, 22.69], [3.19, 9.04, 24.28], [-1.6, 7.92, 24.25], [-1.59, 6.72, 25.78], [-3.22, 5.69, 25.87], [3.22, 8.85, 27.18], [-1.61, 7.92, 27.25], [-1.6, 11.08, 7.02], [-3.2, 10.14, 6.55], [-3.2, 9.06, 8.27], [4.8, 3.43, 8.29], [-1.6, 11.32, 9.9], [-3.2, 10.18, 9.89], [-3.2, 9.05, 11.5], [-1.6, 12.45, 11.5], [-1.6, 11.32, 13.1], [-3.2, 10.19, 13.1], [-3.2, 9.05, 14.7], [4.8, 3.4, 14.7], [-1.6, 11.32, 16.3], [-3.2, 10.19, 16.3], [-3.2, 9.05, 17.9], [4.8, 3.4, 17.9], [-1.6, 11.32, 19.5], [-3.2, 10.19, 19.5], [-3.2, 9.05, 21.1], [4.8, 3.4, 21.1], [-1.6, 11.32, 22.7], [-3.2, 10.19, 22.7], [-3.2, 9.06, 24.31], [4.8, 3.39, 24.31], [-1.61, 11.31, 25.93], [-3.23, 10.2, 25.93], [-3.22, 9.03, 27.49], [-1.59, 12.44, 27.62], [1.6, 2.03, 7.02], [0.0, 1.09, 6.55], [0.0, 0.0, 8.27], [1.6, 3.43, 8.29], [1.6, 2.26, 9.9], [0.0, 1.13, 9.89], [0.0, 0.0, 11.5], [1.6, 3.4, 11.5], [1.6, 2.26, 13.1], [-0.0, 1.13, 13.1], [0.0, 0.0, 14.7], [1.6, 3.4, 14.7], [1.6, 2.26, 16.3], [-0.0, 1.13, 16.3], [0.0, 0.0, 17.9], [1.6, 3.4, 17.9], [1.6, 2.26, 19.5], [-0.0, 1.13, 19.5], [0.0, 0.0, 21.1], [1.6, 3.4, 21.1], [1.6, 2.26, 22.7], [-0.0, 1.13, 22.7], [-0.0, 0.01, 24.3], [1.61, 3.39, 24.3], [1.6, 2.29, 25.93], [0.01, 1.18, 25.92], [0.0, 13.36, 27.2], [1.6, 3.39, 27.6], [1.6, 6.56, 7.02], [0.0, 5.61, 6.55], [0.0, 4.53, 8.27], [1.6, 7.95, 8.29], [1.6, 6.79, 9.9], [0.0, 5.66, 9.89], [-0.0, 4.53, 11.5], [1.6, 7.92, 11.5], [1.6, 6.79, 13.1], [-0.0, 5.66, 13.1], [-0.0, 4.53, 14.7], [1.6, 7.92, 14.7], [1.6, 6.79, 16.3], [-0.0, 5.66, 16.3], [-0.0, 4.53, 17.9], [1.6, 7.92, 17.9], [1.6, 6.79, 19.5], [-0.0, 5.66, 19.5], [-0.0, 4.53, 21.1], [1.6, 7.92, 21.1], [1.6, 6.78, 22.7], [-0.0, 5.65, 22.7], [0.01, 4.51, 24.3], [1.59, 7.91, 24.3], [1.59, 6.79, 25.92], [0.01, 5.64, 25.9], [-0.01, 4.53, 27.51], [1.63, 7.91, 27.66], [1.6, 11.08, 7.02], [0.0, 10.14, 6.55], [0.0, 9.06, 8.27], [-4.8, 7.95, 8.29], [1.6, 11.32, 9.9], [0.0, 10.18, 9.89], [-0.0, 9.05, 11.5], [-4.8, 7.92, 11.5], [1.6, 11.32, 13.1], [0.0, 10.19, 13.1], [-0.0, 9.05, 14.7], [-4.8, 7.92, 14.7], [-4.8, 6.79, 16.3], [0.0, 10.19, 16.3], [-0.0, 9.05, 17.9], [-4.8, 7.92, 17.9], [1.6, 11.32, 19.5], [0.0, 10.19, 19.5], [-0.0, 9.05, 21.1], [-4.8, 7.92, 21.1], [-4.8, 6.8, 22.71], [-0.0, 10.19, 22.69], [-0.0, 9.05, 24.28], [-4.8, 7.94, 24.31], [-4.81, 6.81, 25.92], [0.01, 10.23, 25.89], [0.05, 8.82, 27.13], [-4.83, 7.84, 27.65], [4.8, 6.56, 7.02], [3.2, 5.61, 6.55], [3.2, 4.53, 8.27], [-1.6, 3.43, 8.29], [4.8, 6.79, 9.9], [3.2, 5.66, 9.89], [3.2, 4.53, 11.5], [-1.6, 3.4, 11.5], [-1.6, 2.26, 13.1], [3.2, 5.66, 13.1], [3.2, 4.53, 14.7], [-1.6, 3.4, 14.7], [-1.6, 2.26, 16.3], [3.2, 5.66, 16.3], [3.2, 4.53, 17.9], [-1.6, 3.4, 17.9], [-1.6, 2.26, 19.5], [3.2, 5.66, 19.5], [3.2, 4.53, 21.1], [-1.6, 3.4, 21.1], [-1.6, 2.27, 22.7], [3.2, 5.66, 22.7], [3.2, 4.53, 24.3], [-1.6, 3.39, 24.31], [-1.6, 2.28, 25.94], [3.2, 5.7, 25.91], [3.21, 4.32, 27.21], [-1.61, 3.39, 27.6], [-2.8, 9.67, 47.21], [-1.49, 7.8, 46.81], [0.01, 5.68, 46.98], [2.58, 2.05, 45.52], [1.2, 10.8, 44.82], [-1.14, 4.31, 45.17], [1.69, 6.32, 45.17], [0.27, 8.61, 45.25], [3.28, 4.46, 45.28], [-2.84, 6.42, 45.25], [0.07, 2.19, 45.28], [0.07, 5.6, 43.42], [3.44, 7.63, 43.74], [4.97, 5.46, 43.65], [-1.47, 7.77, 43.41], [-2.93, 9.85, 43.4], [0.11, 12.34, 43.41], [2.57, 8.85, 41.66], [1.04, 4.24, 41.67], [-1.4, 11.07, 41.66], [-4.6, 8.82, 41.66], [0.19, 1.85, 41.66], [-2.99, 6.72, 41.66], [3.58, 4.23, 41.66], [0.03, 8.86, 41.66], [0.13, 12.31, 39.93], [-2.92, 9.84, 39.93], [-1.4, 7.68, 39.84], [5.0, 5.41, 39.84], [3.48, 7.58, 39.76], [0.13, 5.52, 39.75], [2.57, 2.06, 38.02], [1.04, 11.04, 38.02], [-1.4, 4.28, 38.02], [1.8, 6.55, 38.02], [0.19, 8.64, 38.02], [3.41, 4.46, 38.02], [-2.82, 6.49, 38.02], [0.03, 2.07, 38.02], [0.13, 5.52, 36.28], [3.48, 7.57, 36.28], [5.0, 5.41, 36.19], [-1.4, 7.68, 36.2], [-2.92, 9.84, 36.11], [0.13, 12.31, 36.11], [2.58, 8.85, 34.38], [1.09, 4.16, 34.43], [-1.43, 11.1, 34.35], [-4.61, 8.86, 34.34], [0.16, 1.83, 34.35], [-3.01, 6.72, 34.46], [3.59, 4.23, 34.34], [0.06, 8.9, 34.47], [0.12, 12.31, 32.5], [-2.89, 9.8, 32.66], [-1.42, 7.77, 32.81], [4.97, 5.37, 32.41], [3.4, 7.54, 32.41], [0.18, 5.61, 32.59], [2.18, 2.54, 30.08], [1.06, 11.17, 30.51], [-1.26, 4.26, 31.07], [1.74, 6.51, 30.75], [0.3, 8.73, 30.91], [3.3, 4.63, 30.61], [-2.93, 6.31, 31.06], [-0.07, 2.15, 30.76], [-0.11, 5.54, 29.17], [-1.55, 7.72, 29.67], [-2.89, 9.75, 29.21]], "relaxed_positions_A": [[-1.6, 6.56, 7.02], [-3.2, 5.61, 6.55], [-3.2, 4.53, 8.27], [-1.6, 7.95, 8.29], [-1.6, 6.79, 9.9], [-3.2, 5.66, 9.89], [-3.2, 4.53, 11.5], [-1.6, 7.92, 11.5], [-1.6, 6.79, 13.1], [-3.2, 5.66, 13.1], [-3.2, 4.53, 14.7], [-1.6, 7.92, 14.7], [-1.6, 6.79, 16.3], [-3.2, 5.66, 16.3], [-3.2, 4.53, 17.9], [-1.6, 7.92, 17.9], [-1.6, 6.79, 19.5], [-3.2, 5.66, 19.5], [-3.2, 4.53, 21.1], [-1.6, 7.92, 21.1], [-1.6, 6.79, 22.68], [-3.2, 5.66, 22.69], [3.19, 9.04, 24.28], [-1.6, 7.92, 24.26], [-1.58, 6.73, 25.78], [-3.21, 5.69, 25.87], [3.23, 8.84, 27.16], [-1.62, 7.91, 27.27], [-1.6, 11.08, 7.02], [-3.2, 10.14, 6.55], [-3.2, 9.06, 8.27], [4.8, 3.43, 8.29], [-1.6, 11.32, 9.9], [-3.2, 10.18, 9.89], [-3.2, 9.05, 11.5], [-1.6, 12.45, 11.5], [-1.6, 11.32, 13.1], [-3.2, 10.19, 13.1], [-3.2, 9.05, 14.7], [4.8, 3.4, 14.7], [-1.6, 11.32, 16.3], [-3.2, 10.19, 16.3], [-3.2, 9.05, 17.9], [4.8, 3.4, 17.9], [-1.6, 11.32, 19.5], [-3.2, 10.19, 19.5], [-3.2, 9.05, 21.1], [4.8, 3.4, 21.1], [-1.6, 11.32, 22.71], [-3.2, 10.19, 22.71], [-3.2, 9.07, 24.32], [4.8, 3.4, 24.32], [-1.61, 11.31, 25.93], [-3.22, 10.2, 25.94], [-3.21, 9.03, 27.49], [-1.58, 12.42, 27.64], [1.6, 2.03, 7.02], [0.0, 1.09, 6.55], [0.0, 0.0, 8.27], [1.6, 3.43, 8.29], [1.6, 2.26, 9.9], [0.0, 1.13, 9.89], [0.0, 0.0, 11.5], [1.6, 3.4, 11.5], [1.6, 2.26, 13.1], [0.0, 1.13, 13.1], [0.0, 0.0, 14.7], [1.6, 3.4, 14.7], [1.6, 2.26, 16.3], [0.0, 1.13, 16.3], [0.0, 0.0, 17.9], [1.6, 3.4, 17.9], [1.6, 2.26, 19.5], [0.0, 1.13, 19.5], [0.0, 0.0, 21.1], [1.6, 3.4, 21.1], [1.6, 2.27, 22.7], [-0.0, 1.14, 22.7], [-0.0, 0.01, 24.3], [1.6, 3.4, 24.31], [1.61, 2.29, 25.92], [0.01, 1.18, 25.93], [0.01, 13.35, 27.19], [1.6, 3.38, 27.6], [1.6, 6.56, 7.02], [0.0, 5.61, 6.55], [0.0, 4.53, 8.27], [1.6, 7.95, 8.29], [1.6, 6.79, 9.9], [0.0, 5.66, 9.89], [0.0, 4.53, 11.5], [1.6, 7.92, 11.5], [1.6, 6.79, 13.1], [0.0, 5.66, 13.1], [0.0, 4.53, 14.7], [1.6, 7.92, 14.7], [1.6, 6.79, 16.3], [0.0, 5.66, 16.3], [0.0, 4.53, 17.9], [1.6, 7.92, 17.9], [1.6, 6.79, 19.5], [0.0, 5.66, 19.5], [0.0, 4.53, 21.1], [1.6, 7.92, 21.1], [1.6, 6.79, 22.7], [-0.0, 5.66, 22.7], [0.01, 4.52, 24.31], [1.6, 7.92, 24.3], [1.59, 6.78, 25.91], [0.01, 5.64, 25.91], [-0.0, 4.53, 27.51], [1.64, 7.9, 27.64], [1.6, 11.08, 7.02], [0.0, 10.14, 6.55], [0.0, 9.06, 8.27], [-4.8, 7.95, 8.29], [1.6, 11.32, 9.9], [0.0, 10.18, 9.89], [0.0, 9.05, 11.5], [-4.8, 7.92, 11.5], [1.6, 11.32, 13.1], [0.0, 10.19, 13.1], [0.0, 9.05, 14.7], [-4.8, 7.92, 14.7], [-4.8, 6.79, 16.3], [0.0, 10.19, 16.3], [0.0, 9.05, 17.9], [-4.8, 7.92, 17.9], [1.6, 11.32, 19.5], [0.0, 10.19, 19.5], [0.0, 9.05, 21.1], [-4.8, 7.92, 21.1], [-4.8, 6.8, 22.71], [0.0, 10.2, 22.7], [0.0, 9.05, 24.28], [-4.8, 7.94, 24.32], [-4.81, 6.81, 25.91], [0.01, 10.23, 25.89], [0.05, 8.82, 27.13], [-4.81, 7.85, 27.65], [4.8, 6.56, 7.02], [3.2, 5.61, 6.55], [3.2, 4.53, 8.27], [-1.6, 3.43, 8.29], [4.8, 6.79, 9.9], [3.2, 5.66, 9.89], [3.2, 4.53, 11.5], [-1.6, 3.4, 11.5], [-1.6, 2.26, 13.1], [3.2, 5.66, 13.1], [3.2, 4.53, 14.7], [-1.6, 3.4, 14.7], [-1.6, 2.26, 16.3], [3.2, 5.66, 16.3], [3.2, 4.53, 17.9], [-1.6, 3.4, 17.9], [-1.6, 2.26, 19.5], [3.2, 5.66, 19.5], [3.2, 4.53, 21.1], [-1.6, 3.4, 21.1], [-1.6, 2.27, 22.71], [3.2, 5.66, 22.7], [3.2, 4.53, 24.3], [-1.6, 3.4, 24.32], [-1.61, 2.28, 25.95], [3.21, 5.7, 25.92], [3.22, 4.31, 27.2], [-1.61, 3.38, 27.65], [-2.81, 9.63, 47.26], [-1.49, 7.75, 46.87], [0.0, 5.64, 47.04], [2.58, 2.0, 45.58], [1.19, 10.75, 44.88], [-1.15, 4.27, 45.23], [1.68, 6.27, 45.23], [0.26, 8.57, 45.31], [3.28, 4.42, 45.33], [-2.85, 6.37, 45.31], [0.07, 2.14, 45.34], [0.07, 5.55, 43.48], [3.43, 7.59, 43.79], [4.97, 5.42, 43.71], [-1.47, 7.72, 43.47], [-2.94, 9.8, 43.46], [0.1, 12.3, 43.47], [2.56, 8.81, 41.72], [1.03, 4.2, 41.72], [-1.4, 11.02, 41.72], [-4.6, 8.77, 41.72], [0.19, 1.81, 41.72], [-3.0, 6.67, 41.72], [3.57, 4.18, 41.72], [0.02, 8.82, 41.72], [0.12, 12.27, 39.99], [-2.93, 9.79, 39.98], [-1.41, 7.63, 39.9], [5.0, 5.37, 39.9], [3.47, 7.53, 39.81], [0.12, 5.48, 39.81], [2.56, 2.02, 38.07], [1.03, 10.99, 38.07], [-1.4, 4.23, 38.07], [1.8, 6.51, 38.07], [0.19, 8.6, 38.07], [3.4, 4.41, 38.07], [-2.83, 6.45, 38.07], [0.02, 2.03, 38.07], [0.12, 5.48, 36.34], [3.47, 7.53, 36.34], [5.0, 5.37, 36.25], [-1.41, 7.63, 36.25], [-2.93, 9.79, 36.17], [0.12, 12.27, 36.16], [2.58, 8.8, 34.42], [1.08, 4.11, 34.48], [-1.44, 11.05, 34.4], [-4.62, 8.82, 34.4], [0.14, 1.78, 34.4], [-3.03, 6.67, 34.52], [3.58, 4.19, 34.39], [0.06, 8.85, 34.52], [0.11, 12.27, 32.58], [-2.9, 9.74, 32.72], [-1.44, 7.72, 32.87], [4.96, 5.33, 32.44], [3.41, 7.5, 32.46], [0.16, 5.54, 32.63], [2.19, 2.52, 30.05], [1.06, 11.08, 30.65], [-1.26, 4.19, 31.06], [1.72, 6.45, 30.84], [0.28, 8.66, 30.98], [3.3, 4.61, 30.62], [-2.94, 6.24, 31.1], [-0.05, 2.09, 30.8], [-0.09, 5.51, 29.2], [-1.56, 7.65, 29.71], [-2.87, 9.71, 29.25]], "largest_force_eV_per_A": 0.026}, "notes_on_the_results": {"warnings": ["In the slab of MgSc₂S₄, the elements' potentials have shifted from the bulk's by amounts that differ by 0.28 eV, and their mean places its edges.", "MgSc₂S₄'s bare levels, and so the dipole, are those of its partly filled plane, and may be far from a real surface's. So may the line-up, where the crystals hardly bond."]}, "run_times": ["structure search with the learned potential PET-MAD and D3 (238 atoms): 787 s on 16 vCPUs (Intel Xeon).", "r²SCAN+rVV10 potentials and edges of a bulk crystal in our DFT code, 2 runs (2 to 14 atoms): 6 to 10 s each on 16 vCPUs (AMD EPYC, Intel Xeon).", "HSE06 band edges of a bulk crystal in our DFT code, 2 runs (2 to 14 atoms): 7 to 12 s each on 16 vCPUs (AMD EPYC, Intel Xeon).", "r²SCAN+rVV10 relaxation of a slab in our DFT code, 3 runs (70 to 238 atoms): 41 to 346 s each on 16 vCPUs (AMD EPYC).", "r²SCAN+rVV10 single point of a slab in our DFT code, 3 runs (70 to 238 atoms): 27 to 158 s each on 16 vCPUs (AMD EPYC, Intel Xeon)."]}